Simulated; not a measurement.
{"property": "local vibrational modes of a defect", "host": "α-quartz SiO₂", "formula": "SiO2", "defect": "Hf on a site of Si paired with an interstitial O", "symbol": "Hf_Si–O_i", "charge": "-2", "space_group_of_the_host": "P3_221", "series": ["Local modes of an interstitial O paired with another defect, in α-quartz SiO₂", "Local modes of Hf_Si–O_i in α-quartz SiO₂, by charge", "Local modes of Hf_Si–O_i(-2) across hosts"], "method": "Every value is calculated by DFT, and not measured, in the plane-wave PAW program VASP 6.6.1, and is in the meta-GGA r²SCAN unless it's under another method's name. The cell has 72 sites, on the lattice of r²SCAN in our DFT code, with one mean-value k-point, a cutoff of 500 eV and the PAW files Hf_sv_GW, O_GW_new and Si. Its charge has a uniform background, and its forces no correction for that. Each run began with a rough one in PBEsol, from neutral atoms, whose mismatch in charge can set off a BRMIX warning there. The form and spin that it starts from were the lowest at this charge in HSE06, in a search of many sites, shapes and spins in our DFT code, on an earlier build, in which this charge is stable for some Fermi levels. That leaves out states whose carrier spreads into the host's bands. Such a search misses a lower form in about 4% of cases. r²SCAN relaxed that start, and moved the light atom (O#1) by ±0.02 Å along three axes. The other force constants began as the perfect supercell's in r²SCAN, with guessed springs for new bonds. Those that a local mode needs were then calculated, by further moves along it, until at least 95% of it lay along calculated moves. That analysis is by our own code. To compare methods, the screened hybrid HSE06 and the GGAs PBEsol and RPBE were each set to relax the defect in that cell, and to move one light atom there along its stiffest axis. All keep that one lattice. Each method's own would change its values. There is no dispersion term, spin–orbit coupling, temperature or zero-point expansion of the lattice.", "lab_check": "For modes of heavier atoms, r²SCAN passed a check against 45 measured lines in semiconductors, with none in an oxide. It found no mode for one. Its harmonic values of the rest were 2.0% off on average and 9% at worst, and its changes between defects in one host were 8% off, with the right sign in 269 of the 270 that were over 3%. HSE06 was about 2% off, and PBEsol and RPBE 3 to 4% too low. Over both H and heavier atoms, 45 isotope shifts were 4.6% off. Most of the measured lines were read in abstracts, reviews and tables, and no mode in a gap of the host's bands was among them.", "known_error": "In 95 defects in oxides, nitrides and other crystals with wide gaps, a cell of about twice this size changed local modes by 0.5% on average and 2.6% at most, but for one that relaxed otherwise. A 2×2×2 k-mesh changed those of about 120 defects by 0.2% on average and 3% at most. Harder PAW files at 950 eV changed 115 defects' modes by 0.5% on average and 7% at most. Moving every atom changed three defects' by at most 0.2%. A mode near a band's edge can count as local in one cell and not in another, and one can be missed if it's weakly localised, above all in a gap, or if it lies mostly on a displaced neighbour. Under 1,000 cm⁻¹ HSE06's values, which come from its forces, are now and then rough. ", "definitions": "A local mode here lies outside the perfect crystal's phonon bands (over 1% above their top, or in a gap and 2.5% clear of them), and has at least 30% of its kinetic energy on the light atoms and their neighbours. The defect's other atoms may have modes of their own, which are given apart, and only where they were calculated and lie over 2% above the bands. The point group is that of the atoms within about 3 Å of the defect, to 0.05 Å. Modes that it makes degenerate are given as one, at their mean, since the cell's shape and its k-points can split them, and can lower the point group too. Wavenumbers are harmonic unless they're called anharmonic, and are for each element's commonest isotope. Whether a mode shows in infrared absorption or Raman scattering isn't calculated. A light atom's force constants and own wavenumbers are with every other atom held, along its three principal axes, and aren't lines of a spectrum. Its quartiles are those of the wavenumbers among which its kinetic energy along that axis is shared once all atoms move. Inside the host's bands these are rough, since they rest mostly on the perfect crystal's force constants, and are no sharp lines. A small v is a vacancy.", "structure_in_r²SCAN": {"shape": "One O lies between the sites, with 2 Si at 1.57 to 1.73 Å. One Hf lies 0.50 Å from a 4-fold site of Si, with 5 O at 1.94 to 2.06 Å. One O lies between the sites, with 1 Si at 1.69 Å and 1 Hf at 2.02 Å. A 2-fold site of O is empty, 1.15 Å from the O, 3.12 Å from the Hf and 1.26 Å from the O.", "point_group": "C1", "atoms_Å": {"O#1": "0.000 0.000 0.000", "Si#2": "-0.063 -0.641 1.561", "Hf#3": "0.773 1.240 -1.397", "O#4": "-4.151 -1.066 0.636", "O#5": "-1.783 -0.755 1.374", "O#6": "-6.409 0.029 0.971"}, "largest_force_left_eV/Å": 0.009}, "electrons_in_r²SCAN": {"net_spin_μB": 0, "least_gap_within_one_spin_at_the_k_point_eV": 5.45, "energies_of_other_net_spins_above_it_unrelaxed_eV": {"2 μB": 6.03}}, "top_of_the_host's_phonon_bands_in_r²SCAN": "1226 cm⁻¹, from the force constants of a perfect cell of 144 sites. Those lack the long-range field of the longest longitudinal optical waves, which may lie higher, or in a gap. Without that field a gap among the optical bands can also close, and a mode in it then isn't listed.", "local_modes": "In r²SCAN none was found about O#1, whose motion is shared among the host's own modes, or only weakly localised.", "light_atoms_in_r²SCAN": [{"atom": "O#1", "neighbours_Å": {"Si#2": 1.689, "Hf#3": 2.022}, "angle_between_them_°": 152, "principal_axes": [{"axis": "-0.22 -0.46 0.86", "force_constant_eV/Å²": 36.6, "own_wavenumber_cm⁻¹": 789, "quartiles_cm⁻¹": [750, 850, 850]}, {"axis": "-0.97 -0.01 -0.26", "force_constant_eV/Å²": 12.3, "own_wavenumber_cm⁻¹": 457, "quartiles_cm⁻¹": [260, 420, 580]}, {"axis": "-0.13 0.89 0.45", "force_constant_eV/Å²": 4.34, "own_wavenumber_cm⁻¹": 272, "quartiles_cm⁻¹": [90, 230, 310]}]}], "own_wavenumber_of_O#1_along_its_stiffest_axis": {"by_method_cm⁻¹": {"r²SCAN": 789, "HSE06": 796, "PBEsol": 775, "RPBE": 767}, "methods'_range_as_%_of_their_mean": 3.8}, "bonds_by_method_Å": {"O#1–Si#2": {"r²SCAN": 1.689, "HSE06": 1.683, "PBEsol": 1.697, "RPBE": 1.7}}, "host_crystal": {"primitive_cell_Å": ["4.9192 0.0000 0.0000", "-2.4596 4.2602 0.0000", "0.0000 0.0000 5.4160"], "supercell_matrices": {"72 sites": [[-1, -2, -1], [1, 2, -1], [2, 0, -1]]}}, "run_times": ["r²SCAN relaxation, force constants and local modes, in VASP, in the small cell (73 atoms): 2,998 s on 16 vCPUs (AMD EPYC).", "HSE06 relaxation and displacements, in VASP, in the small cell (73 atoms): 6,112 s on 16 vCPUs (AMD EPYC).", "PBEsol relaxation and displacements, in VASP, in the small cell (73 atoms): 392 s on 16 vCPUs (AMD EPYC).", "RPBE relaxation and displacements, in VASP, in the small cell (73 atoms): 535 s on 16 vCPUs (AMD EPYC).", "r²SCAN single point at another spin, in VASP, in the small cell (73 atoms): 153 s on 16 vCPUs (AMD EPYC)."]}